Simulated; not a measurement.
{"title": "I dissolved in Rh, between its sites and at its vacancies", "series": ["I in elemental metals, at vacancies", "I in elemental metals, between the sites", "Light impurities in Rh, at vacancies", "Light impurities in Rh, between the sites"], "method": "Plane-wave PAW DFT in VASP 6.6.1, in a neutral periodic cell of the ideal crystal, of fixed size, with no spin–orbit coupling. The supercells have no spin, though PBEsol tested the guest's main structures for a moment. The learned potentials PET-OMat-S 1.0 and PET-MAD-S 1.6 proposed structures and shaped the optimiser's steps, and give none of the values. r²SCAN relaxed them with quicker settings: a coarse 2×2×2 k-mesh, a smearing of 0.2 eV, a cutoff of 400 eV, and softer PAW datasets, some with fewer semicore shells. Those also gave the guest's force constants, by central differences with the host held still. Its final energies are single points at 500 eV, with the recommended or harder datasets, on a 5×5×5 mesh in the coarse mesh's density (Harris's energy), extrapolated from a smearing of 0.1 eV to none. For those each structure was given any symmetry that it had within 0.1 Å, and stretched to those datasets' lattice, which was relaxed at 800 eV. r²SCAN+rVV10, PBEsol and RPBE gave single points at those structures on the coarse mesh, stretched to each one's own lattice (for r²SCAN+rVV10 only to first order, by the pressure), and take r²SCAN's correction for the mesh and its force constants. Each relaxed its own gases and elements.", "search": "Each potential relaxed the guest from starts all over the crystal and within 2.8 Å of each vacancy, and shook the lowest forms. r²SCAN screened the unlike low ones by single points, and relaxed the likeliest. A lower form can be missed, and the guest meets no other defect or guest. Twenty random cases were searched again, harder and from another seed but with the same potentials. They gave no lower interstitial, and one trap that was 0.04 eV lower. ", "definitions": "A solution energy is that of putting one guest atom in the crystal, in the lowest form found, and is positive where that costs energy. It's static unless it has the zero-point energies, of the guest and the gas alone. At a vacancy the guest may take the empty site or lie beside it, and the removed atom joins the host. A binding energy is that gained when an interstitial guest meets a vacancy that is already there. A solubility is the guests per host atom in equilibrium with 1 bar of each named gas, for an ideal gas and guests that don't meet. Above about −2 it only says how far the guest's activity must fall for the solution to be dilute, and any compound that the guest forms with the host would cap it. Values at a temperature count the guest's own harmonic vibrations and its equivalent places, but not the host's vibrations, expansion, melting or changes of phase, which can be worth a decade or two. A relaxation volume is the defect's swelling of the crystal at a fixed shape: the rise in the cell's pressure times its volume, over the bulk modulus for an even scaling of the perfect crystal. A free crystal's can differ much where the crystal is anisotropic or its atoms shift under pressure, and a small one even in sign. The strain energy is roughly what the even swelling would release, and hasn't been taken off.", "known_errors": "We found no sound measurement for this sort of guest and host, so these values are unchecked. In tests, a still finer mesh moved solution and binding energies by up to 0.07 eV (6%) in eight cases, harder datasets at 600 eV by up to 0.04 eV (1%) in six, and a self-consistent density moved five solution energies by up to 0.03 eV (1%). Seventeen metals' vacancies were within 3% of a second program's. The fine mesh's own correction can be 0.6 eV (20 to 60%), so the other methods, which borrow it, aren't wholly independent. The cell's size wasn't tested. Relaxation volumes come from the coarse mesh, and were up to 12% off for five interstitials, and probably about 20% for copper's vacancy, though one doubtful test gave 50%.", "doubts": ["Some of these results are doubtful; see the notes after them."], "host": {"name": "Rh", "structure": "face-centred cubic", "space_group": "Fm-3m (225)", "r²SCAN lattice constants, Å": [3.806, 3.806, 3.806], "r²SCAN bulk modulus, under a uniform stretch with no relaxation, GPa": 282, "supercell": "108 sites, about 11 Å or more from their images"}, "forms": {"as an interstitial": {"solution energy, eV": {"from I₂ gas": {"static": {"r²SCAN": 8.39, "r²SCAN+rVV10": 8.45, "PBEsol": 8.57, "RPBE": 7.95}, "with zero-point energies": {"r²SCAN": 8.43, "r²SCAN+rVV10": 8.49, "PBEsol": 8.61, "RPBE": 7.98}}, "from HI, leaving H₂": {"static": {"r²SCAN": 8.47, "r²SCAN+rVV10": 8.52, "PBEsol": 8.65, "RPBE": 7.98}, "with zero-point energies": {"r²SCAN": 8.5, "r²SCAN+rVV10": 8.55, "PBEsol": 8.69, "RPBE": 8.02}}}, "agreement": "r²SCAN, r²SCAN+rVV10, PBEsol and RPBE put the static solution energy from I₂ gas from 7.95 to 8.57 eV, a spread of 7% of r²SCAN's value.", "log₁₀ of the solubility in this form": {"under I₂": {"100 °C": {"r²SCAN": -118.4, "r²SCAN+rVV10": -119.4, "PBEsol": -121.5, "RPBE": -112.7}, "400 °C": {"r²SCAN": -67.5, "r²SCAN+rVV10": -68.1, "PBEsol": -69.4, "RPBE": -64.4}, "800 °C": {"r²SCAN": -43.9, "r²SCAN+rVV10": -44.3, "PBEsol": -45.1, "RPBE": -42.0}}, "under HI and H₂": {"100 °C": {"r²SCAN": -120.0, "r²SCAN+rVV10": -120.9, "PBEsol": -123.3, "RPBE": -113.9}, "400 °C": {"r²SCAN": -68.7, "r²SCAN+rVV10": -69.2, "PBEsol": -70.6, "RPBE": -65.3}, "800 °C": {"r²SCAN": -44.8, "r²SCAN+rVV10": -45.1, "PBEsol": -46.0, "RPBE": -42.7}}}, "r²SCAN's lowest form": {"form": "The guest lies 1.9 Å from the nearest site, which is one of Rh.", "guest's nearest atoms' distances, Å": {"Rh": [2.35, 2.35, 2.35, 2.35, 2.35, 2.35]}, "guest's Bader charge, e": 0.65, "guest's Bader volume, Å³": 14.4, "quanta of the guest's vibrations, meV": [31, 31, 31], "relaxation volume, Å³": 35.2, "strain energy of the fixed cell, eV": 0.73, "atoms around the guest (x y z from it, Å)": "Rh 0.00 0.00 -2.35; Rh 0.00 0.00 2.35; Rh -2.35 0.00 0.00; Rh 2.35 0.00 0.00; Rh 0.00 -2.35 0.00; Rh 0.00 2.35 0.00; Rh -1.91 -1.91 -1.91; Rh -1.91 1.91 -1.91; Rh 1.91 -1.91 -1.91; Rh 1.91 1.91 -1.91; Rh -1.91 -1.91 1.91; Rh -1.91 1.91 1.91; Rh 1.91 -1.91 1.91; Rh 1.91 1.91 1.91"}, "other low forms": [{"static energy over that form, eV": {"r²SCAN": 0.02, "r²SCAN+rVV10": 0.04, "PBEsol": 0.1, "RPBE": 0.05}, "in r²SCAN": {"form": "The guest is on a site of Rh, 0.56 Å from its centre. An atom of Rh (2.4 Å from the guest) lies off the sites, or shares one.", "guest's nearest atoms' distances, Å": {"Rh": [2.38, 2.48, 2.48, 2.48, 2.48, 2.82, 2.82, 2.82, 2.82]}, "guest's Bader charge, e": 0.37, "guest's Bader volume, Å³": 16.0, "quanta of the guest's vibrations, meV": [20, 20, 30], "relaxation volume, Å³": 36.0, "strain energy of the fixed cell, eV": 0.77, "atoms around the guest (x y z from it, Å)": "Rh 0.00 0.00 -2.38; Rh -2.03 0.00 1.43; Rh 2.03 0.00 1.43; Rh 0.00 -2.03 1.43; Rh 0.00 2.03 1.43; Rh -1.95 -1.95 -0.60; Rh -1.95 1.95 -0.60; Rh 1.95 -1.95 -0.60; Rh 1.95 1.95 -0.60; Rh 0.00 0.00 3.27; Rh -2.34 0.00 -2.48; Rh 2.34 0.00 -2.48; Rh 0.00 -2.34 -2.48; Rh 0.00 2.34 -2.48"}}]}, "at a vacancy": {"lone vacancy's formation energy, eV": {"r²SCAN": 1.81, "r²SCAN+rVV10": 2.0, "PBEsol": 2.13, "RPBE": 1.72}, "solution energy, with the making of the vacancy, eV": {"from I₂ gas": {"static": {"r²SCAN": 2.45, "r²SCAN+rVV10": 2.25, "PBEsol": 2.17, "RPBE": 2.62}, "with zero-point energies": {"r²SCAN": 2.46, "r²SCAN+rVV10": 2.27, "PBEsol": 2.19, "RPBE": 2.64}}, "from HI, leaving H₂": {"static": {"r²SCAN": 2.52, "r²SCAN+rVV10": 2.32, "PBEsol": 2.26, "RPBE": 2.66}, "with zero-point energies": {"r²SCAN": 2.54, "r²SCAN+rVV10": 2.33, "PBEsol": 2.27, "RPBE": 2.68}}}, "binding energy, eV": {"static": {"r²SCAN": 7.76, "r²SCAN+rVV10": 8.2, "PBEsol": 8.53, "RPBE": 7.04}, "with zero-point energies": {"r²SCAN": 7.78, "r²SCAN+rVV10": 8.22, "PBEsol": 8.55, "RPBE": 7.07}}, "agreement": "r²SCAN, r²SCAN+rVV10, PBEsol and RPBE put the static binding energy from 7.04 to 8.53 eV, a spread of 19% of r²SCAN's value.", "log₁₀ of the vacancies per host atom that would trap half of the guests": {"100 °C": {"r²SCAN": -104.8, "r²SCAN+rVV10": -111.0, "PBEsol": -116.0, "RPBE": -95.5}, "400 °C": {"r²SCAN": -58.0, "r²SCAN+rVV10": -61.4, "PBEsol": -64.3, "RPBE": -52.9}, "800 °C": {"r²SCAN": -36.3, "r²SCAN+rVV10": -38.4, "PBEsol": -40.2, "RPBE": -33.1}}, "log₁₀ of the solubility in this form, with vacancies in equilibrium": {"under I₂": {"100 °C": {"r²SCAN": -38.0, "r²SCAN+rVV10": -35.4, "PBEsol": -34.3, "RPBE": -40.5}, "400 °C": {"r²SCAN": -23.1, "r²SCAN+rVV10": -21.7, "PBEsol": -21.1, "RPBE": -24.5}, "800 °C": {"r²SCAN": -16.1, "r²SCAN+rVV10": -15.2, "PBEsol": -14.8, "RPBE": -17.0}}, "under HI and H₂": {"100 °C": {"r²SCAN": -39.7, "r²SCAN+rVV10": -37.0, "PBEsol": -36.1, "RPBE": -41.7}, "400 °C": {"r²SCAN": -24.3, "r²SCAN+rVV10": -22.7, "PBEsol": -22.3, "RPBE": -25.3}, "800 °C": {"r²SCAN": -17.0, "r²SCAN+rVV10": -16.1, "PBEsol": -15.8, "RPBE": -17.7}}}, "in r²SCAN": {"form": "The guest is on a site of Rh, 0.0 Å from its centre.", "guest's nearest atoms' distances, Å": {"Rh": [2.75, 2.75, 2.75, 2.75, 2.75, 2.75, 2.75, 2.75, 2.75, 2.75, 2.75, 2.75]}, "guest's Bader charge, e": 0.25, "guest's Bader volume, Å³": 17.0, "quanta of the guest's vibrations, meV": [15, 15, 15], "relaxation volume, Å³": 7.8, "strain energy of the fixed cell, eV": 0.04, "atoms around the guest (x y z from it, Å)": "Rh -1.95 -1.95 0.00; Rh -1.95 1.95 0.00; Rh 1.95 -1.95 0.00; Rh 1.95 1.95 0.00; Rh 0.00 -1.95 -1.95; Rh 0.00 1.95 -1.95; Rh -1.95 0.00 -1.95; Rh 1.95 0.00 -1.95; Rh 0.00 -1.95 1.95; Rh 0.00 1.95 1.95; Rh -1.95 0.00 1.95; Rh 1.95 0.00 1.95"}}}, "notes_on_the_results": {"doubts": ["The fixed cell holds 0.73 eV of strain with the lowest interstitial, and in a larger one its energy would probably be lower by half of that or more."]}, "run_times": ["a perfect crystal, relaxed in r²SCAN in VASP, 3 runs (1 atoms): 52 to 137 s each on 32 vCPUs (AMD EPYC, Intel Xeon).", "a perfect crystal, relaxed in PBEsol in VASP, 2 runs (1 atoms): 45 to 50 s each on 32 vCPUs (AMD EPYC).", "a perfect crystal, relaxed in RPBE in VASP, 2 runs (1 atoms): 49 s each on 32 vCPUs (AMD EPYC).", "a perfect crystal, relaxed in r²SCAN+rVV10 in VASP, 2 runs (1 atoms): 92 to 98 s each on 32 vCPUs (AMD EPYC).", "a reference gas, relaxed in r²SCAN in VASP, with its vibrations, 3 runs (2 atoms): 191 to 381 s each on 16 vCPUs (AMD EPYC, Intel Xeon).", "a reference gas, relaxed in PBEsol in VASP, with its vibrations, 3 runs (2 atoms): 65 to 195 s each on 16 vCPUs (AMD EPYC).", "a reference gas, relaxed in RPBE in VASP, with its vibrations, 3 runs (2 atoms): 65 to 102 s each on 16 vCPUs (AMD EPYC).", "a reference gas, relaxed in r²SCAN+rVV10 in VASP, with its vibrations, 3 runs (2 atoms): 435 to 550 s each on 16 vCPUs (AMD EPYC, Intel Xeon).", "single points in r²SCAN and r²SCAN+rVV10 in VASP, with Bader charges by critic2, and r²SCAN's levels on the fine mesh, 6 runs (107 to 109 atoms): 3,146 to 7,410 s each on 32 vCPUs (AMD EPYC).", "a PBEsol single point in VASP, on the coarse mesh, 6 runs (107 to 109 atoms): 1,050 to 1,279 s each on 16 vCPUs (AMD EPYC, Intel Xeon).", "a RPBE single point in VASP, on the coarse mesh, 6 runs (107 to 109 atoms): 950 to 1,861 s each on 16 vCPUs (AMD EPYC, Intel Xeon).", "a search for forms and paths with the learned potential PET-OMat-S 1.0, which only proposes structures (109 atoms): 632 s on 8 vCPUs (AMD EPYC).", "a search for forms and paths with the learned potential PET-MAD-S 1.6, which only proposes structures (109 atoms): 769 s on 8 vCPUs (AMD EPYC).", "the choice of the next runs, with any further paths from the learned potential PET-OMat-S 1.0, 8 runs: 3 to 6 s each on 4 vCPUs (AMD EPYC).", "a r²SCAN single point in VASP, to screen a proposed structure, 29 runs (109 atoms): 756 to 2,312 s each on 16 vCPUs (AMD EPYC, Intel Xeon).", "a r²SCAN relaxation in VASP, with the guest's force constants, 4 runs (108 to 109 atoms): 1,823 to 5,329 s each on 32 vCPUs (AMD EPYC, Intel Xeon).", "a r²SCAN search for a saddle in VASP, with the guest's force constants and a descent to its ends (109 atoms): 11,587 s on 32 vCPUs (Intel Xeon).", "PBEsol single points in VASP, with and without spin, 3 runs (108 to 109 atoms): 1,940 to 2,502 s each on 16 vCPUs (AMD EPYC, Intel Xeon).", "a search for single sites' forms with the learned potential PET-MAD-S 1.6, which only proposes structures (107 atoms): 250 s on 4 vCPUs (AMD EPYC).", "a search for single sites' forms with the learned potential PET-OMat-S 1.0, which only proposes structures (107 atoms): 107 s on 4 vCPUs (AMD EPYC).", "a r²SCAN relaxation in VASP (107 atoms): 1,115 s on 32 vCPUs (Intel Xeon).", "a search for the guest's forms at a vacancy with the learned potential PET-OMat-S 1.0, which only proposes structures (108 atoms): 150 s on 8 vCPUs (AMD EPYC).", "a search for the guest's forms at a vacancy with the learned potential PET-MAD-S 1.6, which only proposes structures (108 atoms): 310 s on 8 vCPUs (AMD EPYC)."]}